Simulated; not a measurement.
{"reaction": "Al(C2H5)3 + HCOOH → Al(C2H5)2(HCOO) + C2H6", "what": "Protolysis in the gas: the HCOO of HCOOH takes the place of C2H5 on Al, and that leaves with its H.", "abbreviations": {"HCOO": "formate"}, "about": "One reaction of two uncharged molecules in the gas. The first is a precursor for atomic layer or chemical vapour deposition, a fragment of one or the product of its earlier exchanges, and the other a co-reactant, etchant, by-product or radical that it may meet. Such reactions run where doses overlap, and are only analogues of those on a surface. The reaction was listed by rule, so the same pair may react faster in another way, and its molecules may never have been made. Each is taken as a monomer, though some, such as BH3 and many of Al's, dimerise. Formulas show which atoms are joined, and no multiple bonds.", "method": {"program": "PySCF 2.15.1, in Gaussian basis sets with density fitting. Elements beyond Kr have scalar-relativistic core potentials, and lighter ones no relativity.", "search": "The learned potential OrbMol-v2 searched each molecule's shapes, conformers and spins. It sought the path from random guesses with the bonds half made, and by drawing the free molecules together, and followed each saddle down on both sides. Isomers of one complex are taken to interconvert freely.", "structures": "The lowest few forms of each molecule and the lowest path's saddles were relaxed in ωB97X-D3(BJ), in def2-TZVP with def2-SVP on C and H. So were that path's intermediates, and the reactants' complex and the deepest one where the potential binds them by over 34 kJ/mol, in one whole spin. That functional also gave the harmonic vibrations (by finite differences), the dipoles, the Mayer bond orders and the Hirshfeld charges, whose free atoms are spherical, spin-restricted Hartree–Fock ones.", "energies": "Single points on those structures in def2-TZVPD, with no counterpoise correction. ωB97M-V is the main method, and each molecule has the spin that is lowest in it. Open shells are unrestricted, and so is a singlet saddle, pair's complex or molecule with a partly filled d shell, where ωB97X-D3(BJ) finds that lower. Those states were tested for stability only in that functional, from which the others start. The d⁰ molecules of Cr, Ru and Os were tested too, unless a doubt says otherwise, but are taken as open shells only where all four functionals prefer that by 8 kJ/mol or more, since exact exchange favours it. Other singlet molecules are restricted and untested. r²SCAN has no exact exchange, and usually puts barriers too low. Spin–orbit coupling is left out, but for the levels of free O, OH and halogen atoms, which are from separate first-order PBE0 runs in our DFT code.", "CCSD(T)": "On restricted Hartree–Fock orbitals with a frozen core, in def2-TZVPP, plus MP2's change on going to def2-QZVPP. It isn't extrapolated to a complete basis. Transition metals' outer s and p shells, and the d shells of Ga to Br and In to I, are correlated in these valence bases with no counterpoise correction, which overbinds their saddles and complexes (by up to 26 kJ/mol, or 39%, in a few tests in MP2).", "thermal_terms": "Ideal gases at 1 bar, of rigid rotors with unscaled harmonic vibrations, each in one conformer. The entropy of modes under about 100 cm⁻¹ is damped by Grimme's formula. All the methods share these terms.", "rates": "Transition-state theory from the free reactants over each saddle, with Eckart's tunnelling. That is in series with their meeting, as hard spheres 5 Å across, and with the products' parting, by detailed balance with such a meeting (or for a single product, with its falling apart at kT/h). They're forward rates, in the limit of high pressure, with any complex in a steady state. An error of 10 kJ/mol changes one eightfold at 300 °C. The shared entropies' error can be tenfold too, and isn't in the spread."}, "known_errors": ["Against measurements on small molecules, ωB97M-V missed three of our five marks. Its reaction enthalpies are off by 7 kJ/mol on average (8%) in 27 cases with no transition metal, which passed, and by 20 (24%) in 14 with one, which missed. Its 16 rates of abstraction are off threefold on average, which passed. Its 12 other rates are off twentyfold, and their changes between like cases by 106%, which missed. The worst are its only two of transition metals: Ti(NMe2)4 with NH3 is ten million times too slow, for no known reason, and Fe(CO)4 with H2, which changes spin, 20,000 times too fast. Its 20 activation energies are off by 7 kJ/mol (42%), which missed. In that order CCSD(T), which lacks that Ti case, is off by 6%, 16%, elevenfold, eightfold and 21%. Four more cases have no calculated rate. Nearly all the rates are of silanes and germanes, and none is of Mo, W, Ru, Rh or Ir, nor of an exchange between centres, a silylation, an addition to an oxo or a transfer of O.", "In 47 random cases with a rate, most of them small, a separate search from other random starts gave one over ten times higher in 1 (2%), by 300,000 times, and over ten times lower in 2.", "DFT refines only the potential's lowest saddle for a stage, unless that fails. "], "molecules": {"Al(C2H5)3": {"spin": "singlet", "reacting_bonds": ["Al–C 1.96 Å, order 1.03"], "charges_e": ["Al +0.57"], "dipole_D": 0.0, "symmetry_number": 3}, "HCOOH": {"spin": "singlet", "reacting_bonds": ["H–O 0.97 Å, order 0.95"], "dipole_D": 1.52, "symmetry_number": 1}, "Al(C2H5)2(HCOO)": {"spin": "singlet", "reacting_bonds": ["Al–O 1.94 Å, order 0.59; summed over that group's 2 donor atoms, 1.18"], "charges_e": ["Al +0.54"], "dipole_D": 0.96, "symmetry_number": 2}, "C2H6": {"spin": "singlet", "reacting_bonds": ["H–C 1.10 Å, order 0.98"], "dipole_D": 0.0, "symmetry_number": 6}}, "reaction_enthalpy_at_298_K_kJ_mol": {"ωB97M-V": -223.8, "PW6B95-D3(BJ)": -227.4, "PBE0-D3(BJ)": -217.0, "r²SCAN-D4": -229.4, "CCSD(T)": -226.5, "range": "12.4 kJ/mol, 6% of their mean size", "signs": "agree"}, "of_which_zero_point_kJ_mol": 5.1, "reaction_entropy_at_298_K_J_mol_K": -36.0, "ωB97M-V_reaction_free_energy_at_1_bar_kJ_mol": {"100 °C": -210.7, "200 °C": -207.7, "300 °C": -204.6, "400 °C": -201.5}, "paths": [{"whole_spin": "singlet", "tries": 88, "path": "The lowest found. A lower one may exist.", "stages": [{"no_barrier": "On the potential the free reactants can fall together into the products' complex with no barrier. ωB97X-D3(BJ) single points at 23 places on that approach, from +3 to -188 kJ/mol over those molecules in their lowest spins, show none over 4 kJ/mol, though one between two of them wouldn't show, and that functional and basis tend to bind more than ωB97M-V does."}], "lowest_complexes_found": [{"what": "the reactants' complex", "enthalpy_over_the_free_reactants_at_298_K_kJ_mol": {"ωB97M-V": -82.6, "PW6B95-D3(BJ)": -80.1, "PBE0-D3(BJ)": -82.4, "r²SCAN-D4": -88.3, "range": "8.2 kJ/mol, 10% of their mean size", "signs": "agree"}, "entropy_at_298_K_J_mol_K": -172.1, "parting": ["Al–C 2.01 Å, order 0.90", "H–O 1.00 Å, order 0.88"], "forming": ["Al–O 2.00 Å, order 0.45", "H–C 1.95 Å, order 0.10"], "charge_on_the_first_reactants_atoms_e": -0.22}]}], "rates": {"no_saddle": "The methods enter only by the reaction's free energy, so their agreement says nothing of the rate's error.", "°C": [100, 200, 300, 400], "log10_rate_constant_cm3_per_molecule_and_s": {"hard spheres": [-9.4, -9.4, -9.3, -9.3]}, "ωB97M-V_log10_chance_per_collision": [0.0, 0.0, 0.0, 0.0], "ωB97M-V_limited_at_300_°C_by": "the reactants' meeting, so this is only a ceiling, and the need to line up can make the real rate far lower"}, "run_times": ["search over shapes, conformers and spins, with the learned potential OrbMol-v2, 4 runs (5 to 22 atoms): 12 to 98 s each on 4 vCPUs (AMD EPYC).", "ωB97X-D3(BJ) relaxations and vibrations, and single points in four functionals, in PySCF, 2 runs (19 to 22 atoms): 856 to 1,126 s each on 8 vCPUs (AMD EPYC, Intel Xeon).", "ωB97X-D3(BJ) relaxations and vibrations, and single points in four functionals, in PySCF, 2 runs (5 to 8 atoms): 34 to 63 s each on 4 vCPUs (AMD EPYC).", "search for a reaction's path, with the learned potential OrbMol-v2 (27 atoms): 586 s on 16 vCPUs (Intel Xeon).", "ωB97X-D3(BJ) single points along a path, in PySCF (27 atoms): 412 s on 8 vCPUs (Intel Xeon).", "ωB97X-D3(BJ) relaxation of a complex, its vibrations, and single points in four functionals, in PySCF (27 atoms): 2,508 s on 8 vCPUs (AMD EPYC).", "CCSD(T) in a triple-zeta basis, and MP2 in that and a quadruple-zeta one, in PySCF, 2 runs (19 to 22 atoms): 1,993 to 2,060 s each on 32 vCPUs (AMD EPYC, Intel Xeon).", "CCSD(T) in a triple-zeta basis, and MP2 in that and a quadruple-zeta one, in PySCF, 2 runs (5 to 8 atoms): 26 to 32 s each on 4 vCPUs (AMD EPYC, Intel Xeon)."]}